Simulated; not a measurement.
{"formula": "Na3PdH5", "space_group": "P4/mbm", "property": "effective masses", "method": {"name": "r²SCAN without spin–orbit coupling or phonons, as the bare bands' conductivity masses, averaged over each edge's carriers at 300 K", "program": "The DFT code and BoltzTraP2 26.3.1", "known_error": "In our tests against HSE06 with spin–orbit coupling, r²SCAN's mean masses were 8% off for the electrons of 12 semiconductors and 13% off for the holes of nine, which were mostly too light."}, "notes": ["A carrier's mass is the harmonic mean over directions.", "The distance to the next band is the least at one k-point, among the states within 0.1 eV of the edge.", "The remaining notes are on the crystal's structure and ground state.", "The gap in r²SCAN is typically 20 to 30% too narrow, by our tests."], "structure": {"cell": {"a": 6.424, "c": 5.296}, "sites": [["Na", "2a", 0, 0, 0], ["Na", "4h", 0.179, 0.679, 0.5], ["Pd", "2d", 0, 0.5, 0], ["H", "2b", 0, 0, 0.5], ["H", "8k", 0.3719, 0.8719, 0.2163]], "relaxed_in": "r²SCAN", "starting_structure": "a guess, made by putting other elements into another crystal's structure, and relaxing or resizing it with learned potentials"}, "values": {"electron_mass_mₑ": 0.62, "electron_masses_by_direction_mₑ": {"in the ab plane": 0.79, "along c": 0.43}, "electron_density_of_states_mass_mₑ": 1.0, "effective_density_of_conduction_states_at_300_K_per_cm3": 2.6e+19, "conduction_bottom_at": "Z", "distance_to_the_next_conduction_band_eV": 0.0, "hole_mass_mₑ": 1.1, "hole_masses_by_direction_mₑ": {"in the ab plane": 0.87, "along c": 2.2}, "hole_density_of_states_mass_mₑ": 1.2, "effective_density_of_valence_states_at_300_K_per_cm3": 3.1e+19, "valence_top_at": "Z", "distance_to_the_next_valence_band_eV": 0.48}, "ground_state": {"method": "r²SCAN", "program": "dft", "energy_above_hull_meV_per_atom": 18, "magnetic_order": "none"}, "notes_on_the_results": {"notes": ["Two bands meet at the conduction bottom, to within 5 meV."]}, "run_times": {"this_property": ["r²SCAN single point with band energies, 2 runs (18 atoms, 48 k-points): 12 s (bands at 36 k-points) and 13 s (bands at 29 k-points) on 4 vCPUs (Intel Xeon).", "r²SCAN single point with band energies, 4 runs (18 atoms, 48 k-points): from 5 s (bands at 128 k-points) to 9 s (bands at 320 k-points) on 16 vCPUs (Intel Xeon), summing to 29 s.", "BoltzTraP2, band interpolation and Boltzmann transport (18 atoms, 4 bands, 255 irreducible k-points): 9 s on 4 vCPUs (Intel Xeon).", "Together these used 10 vCPU-minutes."]}}